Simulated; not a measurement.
{"material": "Pm-3m ZrRu(100) on P4₂/mnm GeO₂(100)", "family": "metals on semiconductors and insulators", "design": {"substrate": "GeO2", "film": "ZrRu", "fit": 1}, "method": "One abrupt interface between two stoichiometric slabs in vacuum, at 0 K, with the film strained to the substrate. Indices are on the axes of each space group's standard setting. Each crystal was relaxed beforehand in r²SCAN+rVV10 in VASP. The learned potential PET-MAD ranked its faces and endings, and with D3 chose the arrangement, and but for magnetic metals and some other magnets set the film's thinning and inner displacements and each slab's far face, which DFT holds as they are. r²SCAN+rVV10 in our DFT code (PAW, 480 eV, dipole correction) relaxed up to 6 Å on each side of the interface, and the same atoms of each slab alone, for up to three pairs of endings. The values are those of the pair with the highest work of separation less the cost of its two cuts, which is the potential's less what the bare slabs gain in DFT. Band edges are those of the unstrained bulk crystals in HSE06, plus any spin–orbit shift from r²SCAN in VASP, lined up by the atoms' potentials in each slab's middle, and followed to the interface along any field there.", "check_against_measurements": {"summary": "The barriers were compared with published measurements on 249 pairs, whatever face was measured and with a pair's two barriers related by its measured gap, and were 0.45 eV off for electrons and 0.53 for holes (root mean square), with the largest misses on wide gaps. Their differences between two substrates under one metal beat predicting none, though for electrons only narrowly without the gaps of over 5 eV, but those between two metals on one substrate didn't: they were 0.44 eV off against 0.38, though 70% of those measured at 0.2 eV or more had the right sign. The works were compared with those of 62 pairs, mostly from liquid drops on ceramics or glass and then raised by 28% (the median by which the solid metals' calculated surface energies exceed their liquids' measured surface tensions), and were 0.76 J/m² too high on average, most of all on nitrides, SiC and diamond, and their differences were worse than predicting none (1.04 against 0.54 J/m²). The dipole is unchecked. Where two metals' barriers were calculated to differ by 0.65 eV or more, the measured difference was typically a third of that, so a ranking of metals is the calculation's, and may not hold in real contacts. The 25 electron barriers that were calculated at 0.6 eV or less, with 1.5 eV or more for holes, were 0.5 eV too low on average. About a fifth of the library was added after this comparison: most of its magnets, ordered alloys and semimetals, every crystal of over 24 atoms, and those with Pr, Nd or a noble gas. Eleven electron barriers with those metals, seven of them Cr's, were then 0.77 eV off, or 0.43 without Cr on BN, which was 2.2 eV too low. Three more were stopped unfinished.", "properties": {"electron barrier": {"bar": "missed, with an error in a change of substrate of 0.63 eV, against a bar of 0.40 and 1.31 for predicting no change", "least_change_taken_as_resolved": "0.65 eV"}, "hole barrier": {"bar": "missed, with an error in a change of substrate of 0.80 eV, against a bar of 0.40 and 1.71 for predicting no change", "least_change_taken_as_resolved": "0.8 eV"}}, "failed": {"a barrier's change between two metals on one substrate": "an error of 0.44 eV, against a bar of 0.40 and 0.38 for predicting no change", "work of separation": "an error in a change of 1.04 J/m², against a bar of 0.45 and 0.54 for predicting no change"}}, "known_limit": "Against measurements of liquid metals on crystals with a gap, this method's works of separation did worse than predicting no change. They are those of ideal, clean faces, and can be many times the measured ones, above all on diamond, SiC and nitrides.", "warnings": ["Nothing tests how far the two crystals would react in time, or whether this interface could be grown. Other faces, endings or oxygen contents can give very different values."], "caution": "Some of these results are doubtful; see the notes after them.", "substrate": {"formula": "GeO2", "space_group": "P4_2/mnm", "lattice_lengths_A": [4.4, 4.4, 2.875], "face": "(100)", "cells_in_the_ending": 1, "outer_planes_before_relaxing": "O, Ge at 0.9 Å, O at 1.7 Å, O at 2.2 Å", "on_the_relaxed_bare_face": "each element's outermost atom lies at a depth of 0.0 Å for O and 1.0 Å for Ge", "hse06_gap_eV": 3.75, "r2scan_rvv10_gap_without_spin_orbit_coupling_eV": 2.51, "spin_orbit_coupling_included": true, "bare_ionisation_energy_eV": 9.57, "bare_electron_affinity_eV": 5.82}, "film": {"formula": "ZrRu", "space_group": "Pm-3m", "lattice_lengths_A": [3.254, 3.254, 3.254], "face": "(100)", "cells_in_the_ending": 1, "outer_planes_before_relaxing": "Zr, Ru at 1.6 Å", "on_the_relaxed_bare_face": "each element's outermost atom lies at a depth of 0.0 Å for Zr and 1.5 Å for Ru", "note": "The lattice lengths are the unstrained crystal's, and the bare levels the strained film's.", "bare_work_function_eV": 4.23}, "fit": "6 cells of ZrRu(100) on 5 of GeO₂(100), with [012] along [012], in 63.2 Å² and 168 atoms; the film is strained by +0.8% and −1.2% in the plane and +0.2% along its normal", "values": {"electron_barrier_eV": -0.0, "hole_barrier_eV": 3.75, "work_of_separation_J_per_m2": 4.13, "shortest_distance_across_A": 1.93, "interface_dipole_eV": -1.59}, "standard_errors": {"electron_barrier_eV": 0.2, "hole_barrier_eV": 0.2, "interface_dipole_eV": 0.2}, "definitions": {"electron_barrier_eV": "The substrate's conduction edge less the Fermi level.", "hole_barrier_eV": "The Fermi level less the substrate's valence edge.", "work_of_separation_J_per_m2": "The energy to part the interface into two relaxed slabs, with the film still strained.", "shortest_distance_across_A": "The shortest distance between an atom of the substrate and one of the film.", "interface_dipole_eV": "How far joining raises the film's levels against the substrate's, from where a common vacuum level puts them.", "standard_errors": "Rough allowances for tied endings, a field in a slab, charge in r²SCAN's bands or a semimetal's gap on the k-mesh. They aren't statistical, and leave out the method's own error."}, "search": ["the learned potential PET-MAD, with D3's dispersion, relaxed 32 placings of 2 pairs of endings, and has a work of separation of 4.21 J/m² for this one", "GeO₂ ends, before relaxing and in one cell of its face, in O, Ge at 0.9 Å, O at 1.7 Å, O at 2.2 Å", "ZrRu ends, before relaxing and in one cell of its face, in Zr, Ru at 1.6 Å"], "other_endings": [], "bonding": "shortest distance across 1.93 Å (Zr–O, the film's atom first); contacts within 1.17 times their covalent radii and 0.7 Å of both atoms' shortest: Zr–O 15.8 per nm² at 1.93–2.32 Å", "structure": {"cell_A": [[-5.751, 4.4, 0.0], [-2.875, -8.799, 0.0], [0.0, 0.0, 43.2]], "symbols": "O Ge O O Ge O O Ge O O Ge O O Ge O O Ge O O Ge O O Ge O O Ge O O Ge O O Ge O O Ge O O Ge O O Ge O O Ge O O Ge O O Ge O O Ge O O Ge O O Ge O O Ge O O Ge O O Ge O O Ge O O Ge O O Ge O O Ge O O Ge O O Ge O O Ge O O Ge O O Ge O O Ge O O Ge O O Ge O O Ge O O Ge O O Ge O O Ge O O Ge O Ru Zr Ru Zr Ru Zr Ru Zr Ru Zr Ru Zr Ru Zr Ru Zr Ru Zr Ru Zr Ru Zr Ru Zr Ru Zr Ru Zr Ru Zr Ru Zr Ru Zr Ru Zr Ru Zr Ru Zr Ru Zr Ru Zr Ru Zr Ru Zr", "substrate_atoms": 120, "positions_from_the_learned_potential_A": [[-5.75, -2.8, 6.5], [-4.31, -2.27, 7.48], [-5.75, -1.2, 8.25], [-4.31, -3.48, 8.86], [-5.75, -4.4, 9.67], [-4.31, -0.85, 10.52], [-5.75, -3.05, 11.03], [-4.31, -2.2, 11.88], [-5.75, -1.34, 12.73], [-4.31, -3.54, 13.22], [-5.75, -4.4, 14.08], [-4.31, -0.86, 14.93], [-5.75, -3.06, 15.42], [-4.31, -2.2, 16.28], [-5.75, -1.34, 17.13], [-4.31, -3.54, 17.62], [-5.75, -4.4, 18.48], [-4.31, -0.83, 19.36], [-5.77, -3.03, 19.81], [-4.31, -2.18, 20.62], [-5.76, -1.39, 21.57], [-4.31, -3.53, 21.89], [-5.71, -4.26, 22.8], [-4.65, -1.21, 24.04], [-5.75, 1.6, 6.5], [-4.31, 2.12, 7.48], [-5.75, 3.2, 8.25], [-4.31, 0.92, 8.86], [-5.75, 0.0, 9.67], [-7.19, -5.25, 10.52], [-5.75, 1.34, 11.03], [-4.31, 2.2, 11.88], [-5.75, 3.06, 12.73], [-4.31, 0.86, 13.22], [-5.75, -0.0, 14.08], [-7.19, -5.26, 14.93], [-5.75, 1.34, 15.42], [-4.31, 2.2, 16.28], [-5.75, 3.06, 17.13], [-4.31, 0.86, 17.62], [-5.75, -0.0, 18.48], [-7.19, -5.24, 19.38], [-5.74, 1.33, 19.86], [-4.31, 2.19, 20.7], [-5.74, 2.98, 21.61], [-4.32, 0.78, 22.13], [-5.77, -0.1, 22.95], [-3.54, 2.65, 24.19], [-2.88, -2.8, 6.5], [-1.44, -2.27, 7.48], [-2.88, -1.2, 8.25], [-1.44, -3.48, 8.86], [-2.88, -4.4, 9.67], [-1.44, -0.85, 10.52], [-2.88, -3.05, 11.03], [-1.44, -2.2, 11.88], [-2.88, -1.34, 12.73], [-1.44, -3.54, 13.22], [-2.88, -4.4, 14.08], [-1.44, -0.86, 14.93], [-2.88, -3.06, 15.42], [-1.44, -2.2, 16.28], [-2.88, -1.34, 17.13], [-1.44, -3.54, 17.62], [-2.88, -4.4, 18.48], [-1.43, -0.84, 19.38], [-2.87, -3.03, 19.8], [-1.44, -2.23, 20.67], [-2.86, -1.39, 21.59], [-1.44, -3.63, 22.0], [-2.91, -4.37, 22.86], [-6.07, 1.24, 24.22], [-2.88, 1.6, 6.5], [-4.31, -6.67, 7.48], [-5.75, -5.6, 8.25], [-1.44, 0.92, 8.86], [-2.88, 0.0, 9.67], [-4.31, -5.25, 10.52], [-2.88, 1.34, 11.03], [-4.31, -6.6, 11.88], [-5.75, -5.74, 12.73], [-1.44, 0.86, 13.22], [-2.88, -0.0, 14.08], [-4.31, -5.26, 14.93], [-2.88, 1.34, 15.42], [-4.31, -6.6, 16.28], [-5.75, -5.74, 17.13], [-1.44, 0.86, 17.62], [-2.88, -0.0, 18.48], [-4.31, -5.23, 19.37], [-2.89, 1.35, 19.86], [-4.31, -6.58, 20.67], [-5.75, -5.76, 21.61], [-1.42, 0.81, 21.96], [-2.81, 0.01, 22.87], [-3.79, -6.71, 24.27], [-2.88, -7.2, 6.5], [-7.19, -2.27, 7.48], [-2.88, -5.6, 8.25], [-7.19, -3.48, 8.86], [-2.88, -8.8, 9.67], [-7.19, -0.85, 10.52], [-2.88, -7.45, 11.03], [-7.19, -2.2, 11.88], [-2.88, -5.74, 12.73], [-7.19, -3.54, 13.22], [0.0, 0.0, 14.08], [-7.19, -0.86, 14.93], [-2.88, -7.46, 15.42], [-7.19, -2.2, 16.28], [-2.88, -5.74, 17.13], [-7.19, -3.54, 17.62], [0.0, 0.0, 18.48], [-7.19, -0.82, 19.37], [-2.87, -7.42, 19.83], [-7.2, -2.17, 20.64], [-2.89, -5.78, 21.6], [-7.21, -3.54, 22.03], [-5.75, 4.39, 22.85], [-7.07, -1.03, 23.96], [-1.14, -1.55, 36.7], [-4.73, 2.11, 35.44], [-1.14, -1.55, 33.7], [-4.73, 2.12, 32.14], [-1.14, -1.55, 30.5], [-4.74, 2.13, 28.87], [-1.17, -1.56, 27.28], [-4.85, 2.17, 25.54], [-2.57, -5.95, 36.7], [-6.17, -2.29, 35.44], [-2.57, -5.95, 33.7], [-6.17, -2.28, 32.14], [-2.58, -5.95, 30.49], [-6.15, -2.3, 28.83], [-2.52, -5.95, 27.28], [-6.07, -2.21, 25.4], [-4.01, -3.02, 36.7], [-1.86, -3.75, 35.44], [-4.01, -3.02, 33.7], [-1.85, -3.75, 32.14], [-4.01, -3.02, 30.48], [-1.87, -3.76, 28.85], [-4.0, -3.0, 27.17], [-1.83, -3.87, 25.53], [-5.45, -0.09, 36.7], [-3.29, -0.82, 35.44], [-5.45, -0.08, 33.7], [-3.29, -0.81, 32.14], [-5.45, -0.09, 30.49], [-3.28, -0.83, 28.89], [-5.45, -0.14, 27.27], [-3.33, -0.82, 25.6], [-2.57, 1.38, 36.7], [-3.29, -8.15, 35.44], [-2.57, 1.38, 33.7], [-3.29, -8.15, 32.14], [-2.58, 1.39, 30.49], [-3.28, -8.14, 28.89], [-2.58, 1.37, 27.27], [-3.33, -8.02, 25.63], [-6.89, -4.49, 36.7], [-4.73, -5.22, 35.44], [-6.89, -4.48, 33.7], [-4.73, -5.21, 32.14], [-6.88, -4.48, 30.49], [-4.74, -5.21, 28.77], [-6.9, -4.45, 27.24], [-4.89, -5.38, 25.28]], "relaxed_positions_A": [[-5.75, -2.8, 6.5], [-4.31, -2.27, 7.48], [-5.75, -1.2, 8.25], [-4.31, -3.48, 8.86], [-5.75, -4.4, 9.67], [-4.31, -0.85, 10.52], [-5.75, -3.05, 11.03], [-4.31, -2.2, 11.88], [-5.75, -1.34, 12.73], [-4.31, -3.54, 13.22], [-5.75, -4.4, 14.08], [-4.31, -0.86, 14.93], [-5.75, -3.06, 15.42], [-4.31, -2.2, 16.28], [-5.75, -1.34, 17.13], [-4.31, -3.54, 17.62], [-5.75, -4.4, 18.48], [-4.31, -0.84, 19.33], [-5.77, -3.03, 19.78], [-4.31, -2.19, 20.64], [-5.75, -1.37, 21.53], [-4.31, -3.55, 21.86], [-5.71, -4.28, 22.83], [-4.64, -1.21, 24.01], [-5.75, 1.6, 6.5], [-4.31, 2.12, 7.48], [-5.75, 3.2, 8.25], [-4.31, 0.92, 8.86], [-5.75, 0.0, 9.67], [-7.19, -5.25, 10.52], [-5.75, 1.34, 11.03], [-4.31, 2.2, 11.88], [-5.75, 3.06, 12.73], [-4.31, 0.86, 13.22], [-5.75, 0.0, 14.08], [-7.19, -5.26, 14.93], [-5.75, 1.34, 15.42], [-4.31, 2.2, 16.28], [-5.75, 3.06, 17.13], [-4.31, 0.86, 17.62], [-5.75, 0.0, 18.48], [-7.19, -5.25, 19.35], [-5.74, 1.33, 19.83], [-4.31, 2.18, 20.7], [-5.75, 2.99, 21.58], [-4.31, 0.78, 22.1], [-5.76, -0.08, 22.94], [-3.5, 2.63, 24.17], [-2.88, -2.8, 6.5], [-1.44, -2.27, 7.48], [-2.88, -1.2, 8.25], [-1.44, -3.48, 8.86], [-2.88, -4.4, 9.67], [-1.44, -0.85, 10.52], [-2.88, -3.05, 11.03], [-1.44, -2.2, 11.88], [-2.88, -1.34, 12.73], [-1.44, -3.54, 13.22], [-2.88, -4.4, 14.08], [-1.44, -0.86, 14.93], [-2.88, -3.06, 15.42], [-1.44, -2.2, 16.28], [-2.88, -1.34, 17.13], [-1.44, -3.54, 17.62], [-2.88, -4.4, 18.48], [-1.43, -0.85, 19.35], [-2.86, -3.03, 19.77], [-1.44, -2.25, 20.69], [-2.86, -1.38, 21.56], [-1.45, -3.64, 21.98], [-2.91, -4.4, 22.88], [-6.07, 1.28, 24.19], [-2.88, 1.6, 6.5], [-4.31, -6.67, 7.48], [-5.75, -5.6, 8.25], [-1.44, 0.92, 8.86], [-2.88, 0.0, 9.67], [-4.31, -5.25, 10.52], [-2.88, 1.34, 11.03], [-4.31, -6.6, 11.88], [-5.75, -5.74, 12.73], [-1.44, 0.86, 13.22], [-2.88, 0.0, 14.08], [-4.31, -5.26, 14.93], [-2.88, 1.34, 15.42], [-4.31, -6.6, 16.28], [-5.75, -5.74, 17.13], [-1.44, 0.86, 17.62], [-2.88, 0.0, 18.48], [-4.31, -5.25, 19.34], [-2.89, 1.35, 19.83], [-4.32, -6.59, 20.67], [-5.75, -5.75, 21.57], [-1.42, 0.82, 21.93], [-2.81, 0.02, 22.88], [-3.75, -6.74, 24.28], [-2.88, -7.2, 6.5], [-7.19, -2.27, 7.48], [-2.88, -5.6, 8.25], [-7.19, -3.48, 8.86], [-2.88, -8.8, 9.67], [-7.19, -0.85, 10.52], [-2.88, -7.45, 11.03], [-7.19, -2.2, 11.88], [-2.88, -5.74, 12.73], [-7.19, -3.54, 13.22], [0.0, 0.0, 14.08], [-7.19, -0.86, 14.93], [-2.88, -7.46, 15.42], [-7.19, -2.2, 16.28], [-2.88, -5.74, 17.13], [-7.19, -3.54, 17.62], [0.0, 0.0, 18.48], [-7.19, -0.84, 19.34], [-2.87, -7.43, 19.8], [-7.19, -2.18, 20.65], [-2.89, -5.78, 21.58], [-7.2, -3.55, 22.02], [-5.76, 4.4, 22.86], [-7.05, -1.01, 23.92], [-1.14, -1.57, 36.69], [-4.74, 2.1, 35.43], [-1.14, -1.56, 33.7], [-4.74, 2.11, 32.14], [-1.14, -1.56, 30.47], [-4.74, 2.12, 28.85], [-1.17, -1.56, 27.25], [-4.78, 2.14, 25.53], [-2.58, -5.97, 36.69], [-6.17, -2.3, 35.43], [-2.58, -5.96, 33.7], [-6.17, -2.29, 32.14], [-2.58, -5.96, 30.47], [-6.16, -2.31, 28.83], [-2.53, -5.94, 27.25], [-6.12, -2.19, 25.43], [-4.02, -3.03, 36.69], [-1.86, -3.77, 35.43], [-4.02, -3.03, 33.7], [-1.86, -3.76, 32.14], [-4.02, -3.04, 30.46], [-1.87, -3.76, 28.86], [-4.02, -3.01, 27.15], [-1.8, -3.83, 25.56], [-5.46, -0.1, 36.69], [-3.3, -0.83, 35.43], [-5.45, -0.1, 33.7], [-3.3, -0.83, 32.14], [-5.45, -0.09, 30.47], [-3.29, -0.83, 28.88], [-5.46, -0.13, 27.25], [-3.35, -0.85, 25.6], [-2.58, 1.36, 36.69], [-3.3, -8.17, 35.43], [-2.58, 1.37, 33.7], [-3.3, -8.16, 32.14], [-2.58, 1.38, 30.47], [-3.29, -8.15, 28.88], [-2.57, 1.35, 27.25], [-3.33, -8.08, 25.63], [-6.89, -4.5, 36.69], [-4.74, -5.23, 35.43], [-6.89, -4.5, 33.7], [-4.74, -5.23, 32.14], [-6.88, -4.5, 30.47], [-4.74, -5.22, 28.77], [-6.91, -4.45, 27.21], [-4.82, -5.37, 25.29]], "largest_force_eV_per_A": 0.064}, "notes_on_the_results": {"warnings": ["The Fermi level has reached r²SCAN's own conduction band, whose carriers hold it back, so the barriers are less sure. The edges are read just behind the relaxed atoms.", "A negative barrier's size isn't reliable, since the edges were corrected after the charge had settled, and the k-mesh misses the band's extremum. It means that there is little or no barrier, and that the other is about the gap.", "The joined cell has rearranged, moving an atom of O in GeO₂ by 2.6 Å, and another search could end elsewhere.", "The crystals have begun to react or mix, and the values include that. These atoms have lost at least half of their shortest bonds to their own crystal, and are bonded to the other: 4 O of GeO₂ (from Ge to Zr)."]}, "run_times": ["structure search with the learned potential PET-MAD and D3 (168 atoms): 434 s on 16 vCPUs (Intel Xeon).", "r²SCAN+rVV10 potentials and edges of a bulk crystal in our DFT code (6 atoms): 4 s on 16 vCPUs (AMD EPYC).", "HSE06 band edges of a bulk crystal in our DFT code (6 atoms): 5 s on 16 vCPUs (AMD EPYC).", "r²SCAN+rVV10 relaxation of a slab in our DFT code, 3 runs (48 to 168 atoms): 65 to 348 s each on 16 vCPUs (AMD EPYC, Intel Xeon).", "r²SCAN+rVV10 single point of a slab in our DFT code (168 atoms): 220 s on 60 vCPUs (AMD EPYC).", "r²SCAN+rVV10 single point of a slab in our DFT code, 2 runs (48 to 120 atoms): 91 to 199 s each on 16 vCPUs (AMD EPYC, Intel Xeon)."]}